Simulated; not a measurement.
{"reaction": "MoO2I2 + SiH3N(CH3)2 → MoO2(N(CH3)2)I + SiH3I", "what": "Exchange of ligands in the gas: I on Mo changes places with N(CH3)2 on the Si of SiH3N(CH3)2.", "about": "One reaction of two uncharged molecules in the gas. The first is a precursor for atomic layer or chemical vapour deposition, a fragment of one or the product of its earlier exchanges, and the other a co-reactant, etchant, by-product or radical that it may meet. Such reactions run where doses overlap, and are only analogues of those on a surface. The reaction was listed by rule, so the same pair may react faster in another way, and its molecules may never have been made. Each is taken as a monomer, though some, such as BH3 and many of Al's, dimerise. Formulas show which atoms are joined, and no multiple bonds.", "method": {"program": "PySCF 2.15.1, in Gaussian basis sets with density fitting. Elements beyond Kr have scalar-relativistic core potentials, and lighter ones no relativity.", "search": "The learned potential OrbMol-v2 searched each molecule's shapes, conformers and spins. It sought the path from random guesses with the bonds half made, and by drawing the free molecules together, and followed each saddle down on both sides. Isomers of one complex are taken to interconvert freely.", "structures": "The lowest few forms of each molecule and the lowest path's saddles were relaxed in ωB97X-D3(BJ), in def2-TZVP with def2-SVP on C and H. So were that path's intermediates, and the reactants' complex and the deepest one where the potential binds them by over 34 kJ/mol, in one whole spin. That functional also gave the harmonic vibrations (by finite differences), the dipoles, the Mayer bond orders and the Hirshfeld charges, whose free atoms are spherical, spin-restricted Hartree–Fock ones.", "energies": "Single points on those structures in def2-TZVPD, with no counterpoise correction. ωB97M-V is the main method, and each molecule has the spin that is lowest in it. Open shells are unrestricted, and so is a singlet saddle, pair's complex or molecule with a partly filled d shell, where ωB97X-D3(BJ) finds that lower. Those states were tested for stability only in that functional, from which the others start. The d⁰ molecules of Cr, Ru and Os were tested too, unless a doubt says otherwise, but are taken as open shells only where all four functionals prefer that by 8 kJ/mol or more, since exact exchange favours it. Other singlet molecules are restricted and untested. r²SCAN has no exact exchange, and usually puts barriers too low. Spin–orbit coupling is left out, but for the levels of free O, OH and halogen atoms, which are from separate first-order PBE0 runs in our DFT code.", "CCSD(T)": "On restricted Hartree–Fock orbitals with a frozen core, in def2-TZVPP, plus MP2's change on going to def2-QZVPP. It isn't extrapolated to a complete basis. Transition metals' outer s and p shells, and the d shells of Ga to Br and In to I, are correlated in these valence bases with no counterpoise correction, which overbinds their saddles and complexes (by up to 26 kJ/mol, or 39%, in a few tests in MP2).", "thermal_terms": "Ideal gases at 1 bar, of rigid rotors with unscaled harmonic vibrations, each in one conformer. The entropy of modes under about 100 cm⁻¹ is damped by Grimme's formula. All the methods share these terms.", "rates": "Transition-state theory from the free reactants over each saddle, with Eckart's tunnelling. That is in series with their meeting, as hard spheres 5 Å across, and with the products' parting, by detailed balance with such a meeting (or for a single product, with its falling apart at kT/h). They're forward rates, in the limit of high pressure, with any complex in a steady state. An error of 10 kJ/mol changes one eightfold at 300 °C. The shared entropies' error can be tenfold too, and isn't in the spread."}, "known_errors": ["Against measurements on small molecules, ωB97M-V missed three of our five marks. Its reaction enthalpies are off by 7 kJ/mol on average (8%) in 27 cases with no transition metal, which passed, and by 20 (24%) in 14 with one, which missed. Its 16 rates of abstraction are off threefold on average, which passed. Its 12 other rates are off twentyfold, and their changes between like cases by 106%, which missed. The worst are its only two of transition metals: Ti(NMe2)4 with NH3 is ten million times too slow, for no known reason, and Fe(CO)4 with H2, which changes spin, 20,000 times too fast. Its 20 activation energies are off by 7 kJ/mol (42%), which missed. In that order CCSD(T), which lacks that Ti case, is off by 6%, 16%, elevenfold, eightfold and 21%. Four more cases have no calculated rate. Nearly all the rates are of silanes and germanes, and none is of Mo, W, Ru, Rh or Ir, nor of an exchange between centres, a silylation, an addition to an oxo or a transfer of O.", "In 47 random cases with a rate, most of them small, a separate search from other random starts gave one over ten times higher in 1 (2%), by 300,000 times, and over ten times lower in 2.", "DFT refines only the potential's lowest saddle for a stage, unless that fails. "], "molecules": {"MoO2I2": {"spin": "singlet", "reacting_bonds": ["Mo–I 2.57 Å, order 1.12"], "charges_e": ["Mo +0.75"], "dipole_D": 1.74, "symmetry_number": 2}, "SiH3N(CH3)2": {"spin": "singlet", "reacting_bonds": ["Si–N 1.72 Å, order 1.11"], "charges_e": ["Si +0.34"], "dipole_D": 1.06, "symmetry_number": 1}, "MoO2(N(CH3)2)I": {"spin": "singlet", "reacting_bonds": ["Mo–N 1.89 Å, order 1.06"], "charges_e": ["Mo +0.81"], "dipole_D": 4.99, "symmetry_number": 1}, "SiH3I": {"spin": "singlet", "reacting_bonds": ["Si–I 2.42 Å, order 1.14"], "charges_e": ["Si +0.28"], "dipole_D": 1.18, "symmetry_number": 3}}, "reaction_enthalpy_at_298_K_kJ_mol": {"ωB97M-V": -21.8, "PW6B95-D3(BJ)": -17.1, "PBE0-D3(BJ)": -23.3, "r²SCAN-D4": -22.1, "CCSD(T)": -17.3, "range": "6.2 kJ/mol, 31% of their mean size", "signs": "agree"}, "of_which_zero_point_kJ_mol": -0.7, "reaction_entropy_at_298_K_J_mol_K": -9.1, "ωB97M-V_reaction_free_energy_at_1_bar_kJ_mol": {"100 °C": -18.3, "200 °C": -17.3, "300 °C": -16.3, "400 °C": -15.3}, "paths": [{"whole_spin": "singlet", "tries": 128, "path": "The lowest found. A lower one may exist.", "stages": [{"imaginary_mode_cm-1": "92i", "enthalpy_over_the_free_reactants_at_298_K_kJ_mol": {"ωB97M-V": 34.6, "PW6B95-D3(BJ)": 33.9, "PBE0-D3(BJ)": 30.4, "r²SCAN-D4": 40.4, "range": "10.0 kJ/mol, 29% of their mean size", "signs": "agree"}, "of_which_zero_point_kJ_mol": 4.9, "entropy_at_298_K_J_mol_K": -200.2, "parting": ["Mo–I 2.99 Å, order 0.48", "Si–N 2.39 Å, order 0.24"], "forming": ["Mo–N 2.02 Å, order 0.76", "Si–I 2.48 Å, order 0.94"], "charge_on_the_first_reactants_atoms_e": 0.0, "structure_Å": "Mo 0.00 0.00 0.00; I -0.77 2.73 -0.95; I -2.26 0.31 1.33; O -0.28 -0.66 -1.50; O 0.63 -1.22 0.95; C 2.87 0.27 -0.49; H 3.12 -0.46 0.30; H 2.67 -0.29 -1.42; H 3.74 0.93 -0.66; N 1.71 1.08 -0.13; C 1.91 1.74 1.16; H 2.73 2.48 1.07; H 1.01 2.30 1.46; H 2.17 1.02 1.95; Si 1.52 2.69 -1.89; H 1.77 1.46 -2.67; H 2.59 3.25 -1.04; H 1.30 3.75 -2.92"}], "lowest_complexes_found": [{"what": "the reactants' complex", "enthalpy_over_the_free_reactants_at_298_K_kJ_mol": {"ωB97M-V": -50.0, "PW6B95-D3(BJ)": -46.6, "PBE0-D3(BJ)": -44.9, "r²SCAN-D4": -37.0, "range": "13.0 kJ/mol, 29% of their mean size", "signs": "agree"}, "entropy_at_298_K_J_mol_K": -199.4, "parting": ["Mo–I 2.68 Å, order 0.97", "Si–N 1.81 Å, order 0.80"], "forming": ["Mo–N 2.32 Å, order 0.42", "Si–I 3.39 Å, order 0.07"], "charge_on_the_first_reactants_atoms_e": -0.18}]}], "rates": {"°C": [100, 200, 300, 400], "log10_rate_constant_cm3_per_molecule_and_s": {"ωB97M-V": [-21.8, -20.6, -19.8, -19.2], "PW6B95-D3(BJ)": [-21.7, -20.5, -19.7, -19.2], "PBE0-D3(BJ)": [-21.2, -20.1, -19.4, -18.9], "r²SCAN-D4": [-22.6, -21.2, -20.3, -19.7], "range": [1.4, 1.1, 0.9, 0.8]}, "ωB97M-V_log10_chance_per_collision": [-12.2, -11.1, -10.3, -9.8], "ωB97M-V_limited_at_300_°C_by": "a saddle", "ωB97M-V_tunnelling_factor_at_the_highest_saddle": [1.0, 1.0, 1.0, 1.0]}, "run_times": ["search over shapes, conformers and spins, with the learned potential OrbMol-v2, 4 runs (5 to 13 atoms): 15 to 37 s each on 4 vCPUs (AMD EPYC).", "ωB97X-D3(BJ) relaxations and vibrations, and single points in four functionals, in PySCF, 2 runs (5 to 13 atoms): 438 to 967 s each on 8 vCPUs (AMD EPYC).", "ωB97X-D3(BJ) relaxations and vibrations, and single points in four functionals, in PySCF, 2 runs (5 to 13 atoms): 50 to 245 s each on 4 vCPUs (AMD EPYC).", "search for a reaction's path, with the learned potential OrbMol-v2, 2 runs (18 atoms): 341 to 603 s each on 16 vCPUs (AMD EPYC, Intel Xeon).", "ωB97X-D3(BJ) saddle search and vibrations, and single points in four functionals, in PySCF (18 atoms): 1,831 s on 16 vCPUs (AMD EPYC).", "ωB97X-D3(BJ) relaxation of a complex, its vibrations, and single points in four functionals, in PySCF (18 atoms): 2,790 s on 16 vCPUs (AMD EPYC).", "CCSD(T) in a triple-zeta basis, and MP2 in that and a quadruple-zeta one, in PySCF, 2 runs (5 to 13 atoms): 349 to 1,362 s each on 8 vCPUs (AMD EPYC).", "CCSD(T) in a triple-zeta basis, and MP2 in that and a quadruple-zeta one, in PySCF (13 atoms): 2,297 s on 32 vCPUs (AMD EPYC).", "CCSD(T) in a triple-zeta basis, and MP2 in that and a quadruple-zeta one, in PySCF (5 atoms): 39 s on 4 vCPUs (AMD EPYC)."]}